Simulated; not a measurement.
{"reaction": "CoCp2 + Si(OH)3(Si(OH)3) → Co(Si(OH)3)Cp + Si(OH)3(cyclo[CHCHCHCHCH])", "site": "Si(OH)3(Si(OH)3) stands for an oxygen vacancy, which is an Si–Si bond. The surface is silica.", "what": "Exchange. It breaks Co–C and Si–Si, and makes Co–Si and Si–C.", "abbreviations": {"Cp": "cyclopentadienyl, C5H5"}, "about": "In area-selective deposition, unwanted growth often starts at a few sites or flaws of the surface that should stay bare. This is one first reaction at such a site, of a precursor, a fragment of one, an inhibitor, a co-reactant or a by-product. The second reactant is a small molecule that stands for one site of a surface, and its other groups only cap the bonds that would go on into the solid. It's free in the gas, so it lacks the solid's stiffness, crowding and neighbouring sites, and a cap that bends round and binds can set a value or a trend. Each molecule is taken as a monomer, though some dimerise, as many of Al's do. The entropies and rates are those of two free molecules, so they don't give a chance of sticking to a surface. The reaction was listed by rule, so the same pair may react faster in another way, and its molecules may never have been made. A complex may be held by a cap, and needn't be the lowest. Formulas show which atoms were joined at the start, and no multiple bonds.", "method": {"program": "PySCF 2.15.1, in Gaussian basis sets with density fitting. Elements beyond Kr have scalar-relativistic core potentials, and lighter ones no relativity.", "search": "The learned potential OrbMol-v2 searched each molecule's shapes, conformers and spins. It sought the path from random guesses with the bonds half made, and by drawing the free molecules together, and followed each saddle down on both sides. Isomers of one complex are taken to interconvert freely.", "structures": "The lowest few forms of each molecule and the lowest path's saddles were relaxed in ωB97X-D3(BJ), in def2-TZVP with def2-SVP on C and H. So were that path's intermediates, and the reactants' complex and the deepest one where the potential binds them by over 34 kJ/mol, in one whole spin. That functional also gave the harmonic vibrations (by finite differences), the dipoles, the Mayer bond orders and the Hirshfeld charges, whose free atoms are spherical, spin-restricted Hartree–Fock ones.", "energies": "Single points on those structures in def2-TZVPD, with no counterpoise correction. ωB97M-V is the main method, and each molecule has the spin that is lowest in it. Open shells are unrestricted, and so is a singlet saddle, pair's complex or molecule with a partly filled d shell, where ωB97X-D3(BJ) finds that lower. Those states were tested for stability only in that functional, from which the others start. The d⁰ molecules of Cr, Ru and Os were tested too, unless a doubt says otherwise, but are taken as open shells only where all four functionals prefer that by 8 kJ/mol or more, since exact exchange favours it. Other singlet molecules are restricted and untested. r²SCAN has no exact exchange, and usually puts barriers too low. Spin–orbit coupling is left out, but for the levels of free O, OH and halogen atoms, which are from separate first-order PBE0 runs in our DFT code.", "thermal_terms": "Ideal gases at 1 bar, of rigid rotors with unscaled harmonic vibrations, each in one conformer. The entropy of modes under about 100 cm⁻¹ is damped by Grimme's formula. All the methods share these terms.", "rates": "Transition-state theory from the free reactants over each saddle, with Eckart's tunnelling. That is in series with their meeting, as hard spheres 5 Å across, and with the products' parting, by detailed balance with such a meeting (or for a single product, with its falling apart at kT/h). They're forward rates, in the limit of high pressure, with any complex in a steady state. An error of 10 kJ/mol changes one eightfold at 300 °C. The shared entropies' error can be tenfold too, and isn't in the spread."}, "known_errors": ["Against measurements on small molecules, ωB97M-V missed three of our five marks. Its reaction enthalpies are off by 7 kJ/mol on average (8%) in 27 cases with no transition metal, which passed, and by 20 (24%) in 14 with one, which missed. Its 16 rates of abstraction are off threefold on average, which passed. Its 12 other rates are off twentyfold, and their changes between like cases by 106%, which missed. The worst are its only two of transition metals: Ti(NMe2)4 with NH3 is ten million times too slow, for no known reason, and Fe(CO)4 with H2, which changes spin, 20,000 times too fast. Its 20 activation energies are off by 7 kJ/mol (42%), which missed. In that order CCSD(T), which lacks that Ti case, is off by 6%, 16%, elevenfold, eightfold and 21%. Four more cases have no calculated rate. Nearly all the rates are of silanes and germanes, and none is of Mo, W, Ru, Rh or Ir, nor of an exchange between centres, a silylation, an addition to an oxo or a transfer of O.", "In 47 random cases with a rate, most of them small, a separate search from other random starts gave one over ten times higher in 1 (2%), by 300,000 times, and over ten times lower in 2.", "DFT refines only the potential's lowest saddle for a stage, unless that fails. ", "No site's model was checked against a measurement on a surface. So a small difference between two sites may be chance."], "molecules": {"CoCp2": {"spin": "doublet", "other_spins_over_it_kJ_mol": {"quartet": {"ωB97M-V": 6.2, "PW6B95-D3(BJ)": 14.9, "PBE0-D3(BJ)": 9.6, "r²SCAN-D4": 52.0}}, "reacting_bonds": ["Co–C 2.08 Å, order 0.49; summed over that group's 5 donor atoms, 2.18"], "charges_e": ["Co +0.12"], "dipole_D": 0.0, "symmetry_number": 10}, "Si(OH)3(Si(OH)3)": {"spin": "singlet", "reacting_bonds": ["Si–Si 2.32 Å, order 0.88"], "charges_e": ["Si +0.42"], "dipole_D": 0.12, "symmetry_number": 2}, "Co(Si(OH)3)Cp": {"spin": "quartet", "other_spins_over_it_kJ_mol": {"doublet": {"ωB97M-V": 28.3, "PW6B95-D3(BJ)": 22.9, "PBE0-D3(BJ)": 36.1, "r²SCAN-D4": -10.1}}, "reacting_bonds": ["Co–Si 2.36 Å, order 0.95"], "charges_e": ["Co +0.26"], "dipole_D": 2.0, "symmetry_number": 1}, "Si(OH)3(cyclo[CHCHCHCHCH])": {"spin": "singlet", "reacting_bonds": ["Si–C 1.88 Å, order 0.95"], "charges_e": ["Si +0.52"], "dipole_D": 0.96, "symmetry_number": 1}}, "reaction_enthalpy_at_298_K_kJ_mol": {"ωB97M-V": 102.0, "PW6B95-D3(BJ)": 122.3, "PBE0-D3(BJ)": 103.4, "r²SCAN-D4": 150.6, "range": "48.6 kJ/mol, 41% of their mean size", "signs": "agree"}, "of_which_zero_point_kJ_mol": -1.3, "reaction_entropy_at_298_K_J_mol_K": 48.4, "ωB97M-V_reaction_free_energy_at_1_bar_kJ_mol": {"100 °C": 84.2, "200 °C": 79.7, "300 °C": 75.2, "400 °C": 70.8}, "paths": [{"whole_spin": "doublet", "tries": 620, "path": "The lowest found. A lower one may exist.", "stages": [{"saddle_between": "the reactants' complex and an intermediate that of the reacting bonds has only the old Co–C and the new Co–Si, by descents on the potential, whose saddle is like this one", "imaginary_mode_cm-1": "163i", "enthalpy_over_the_free_reactants_at_298_K_kJ_mol": {"signs": "agree"}, "of_which_zero_point_kJ_mol": 8.3, "entropy_at_298_K_J_mol_K": -212.6, "parting": ["Co–C 2.11 Å, order 0.56; summed over that group's 5 donor atoms, 2.24", "Si–Si 2.43 Å, order 0.61"], "forming": ["Co–Si 2.46 Å, order 0.33", "Si–C 3.16 Å, order 0.03"], "other_bonds_between_the_two": ["Co–Si 2.63 Å, order 0.34", "Co–O 2.20 Å, order 0.29"], "charge_on_the_first_reactants_atoms_e": -0.05, "spin_on_them": 0.93, "structure_Å": "Co 0.00 0.00 0.00; C 0.92 -0.55 -1.89; H 0.38 -0.83 -2.80; C 1.30 0.75 -1.49; H 1.15 1.67 -2.05; C 2.01 0.64 -0.23; H 2.44 1.47 0.33; C 2.04 -0.71 0.13; H 2.45 -1.12 1.06; C 1.29 -1.45 -0.84; H 1.10 -2.52 -0.82; C -2.16 1.68 0.91; H -2.93 1.65 0.13; C -0.72 1.81 0.66; H -0.39 2.50 -0.13; C -0.13 1.92 1.99; H 0.93 2.10 2.19; C -1.10 1.73 2.94; H -0.96 1.72 4.02; C -2.38 1.58 2.26; H -3.34 1.41 2.75; O -1.82 -1.93 -2.29; H -1.63 -2.74 -1.81; Si -2.19 -0.66 -1.30; O -2.08 0.71 -2.19; H -1.19 1.05 -2.34; O -3.80 -0.70 -0.90; H -4.41 -0.40 -1.59; Si -1.68 -1.57 0.90; O -3.11 -1.59 1.67; H -3.84 -1.26 1.12; O -0.50 -1.00 1.89; H -0.70 -0.21 2.44; O -1.28 -3.11 0.45; H -1.68 -3.81 0.97"}, {"saddle_between": "an intermediate that of the reacting bonds has only the old Co–C and the new Co–Si and the products' complex, by descents on the potential, whose saddle is like this one", "imaginary_mode_cm-1": "142i", "enthalpy_over_the_free_reactants_at_298_K_kJ_mol": {"signs": "agree"}, "of_which_zero_point_kJ_mol": 12.7, "entropy_at_298_K_J_mol_K": -220.7, "parting": ["Co–C 2.16 Å, order 0.38; summed over that group's 5 donor atoms, 0.79", "Si–Si 3.29 Å, order 0.07"], "forming": ["Co–Si 2.23 Å, order 0.89", "Si–C 1.95 Å, order 0.79"], "other_bonds_between_the_two": ["Co–Si 2.71 Å, order 0.22"], "charge_on_the_first_reactants_atoms_e": 0.11, "spin_on_them": 1.08, "structure_Å": "Co 0.00 0.00 0.00; C -0.27 1.70 -1.57; H 0.23 2.30 -2.36; C -1.67 2.16 -1.40; H -1.92 3.15 -1.01; C -2.52 1.17 -1.75; H -3.61 1.20 -1.70; C -1.74 0.01 -2.17; H -2.16 -0.92 -2.55; C -0.40 0.30 -2.10; H 0.40 -0.27 -2.56; C -1.72 -1.05 0.89; H -2.53 -1.50 0.31; C -0.50 -1.68 1.22; H -0.20 -2.69 0.98; C 0.31 -0.70 1.90; H 1.29 -0.89 2.35; C -0.45 0.50 2.04; H -0.12 1.42 2.52; C -1.68 0.30 1.36; H -2.47 1.04 1.23; O 2.70 -0.65 -1.90; H 2.74 0.26 -2.22; Si 2.07 -0.74 -0.36; O 2.27 -2.36 -0.04; H 2.71 -2.84 -0.75; O 3.17 0.04 0.67; H 4.01 -0.41 0.79; Si 1.14 2.42 -0.42; O 2.41 2.22 -1.48; H 3.27 2.29 -1.04; O 0.52 3.95 -0.43; H 0.88 4.52 0.25; O 1.76 2.34 1.09; H 2.31 1.55 1.25"}], "lowest_complexes_found": [{"what": "the reactants' complex", "enthalpy_over_the_free_reactants_at_298_K_kJ_mol": {"ωB97M-V": -27.0, "PW6B95-D3(BJ)": -29.0, "PBE0-D3(BJ)": -26.1, "r²SCAN-D4": -28.7, "range": "2.9 kJ/mol, 10% of their mean size", "signs": "agree"}, "entropy_at_298_K_J_mol_K": -177.4, "parting": ["Co–C 2.08 Å, order 0.52; summed over that group's 5 donor atoms, 2.29", "Si–Si 2.33 Å, order 0.89"], "forming": ["Co–Si 4.48 Å, order 0.00", "Si–C 3.76 Å, order 0.00"], "charge_on_the_first_reactants_atoms_e": 0.08, "spin_on_them": 1.0}, {"what": "an intermediate that of the reacting bonds has only the old Co–C and the new Co–Si", "enthalpy_over_the_free_reactants_at_298_K_kJ_mol": {"ωB97M-V": 39.5, "PW6B95-D3(BJ)": 45.6, "PBE0-D3(BJ)": 30.6, "r²SCAN-D4": -9.8, "range": "55.4 kJ/mol, 177% of their mean size", "signs": "differ"}, "entropy_at_298_K_J_mol_K": -211.4, "parting": ["Co–C 2.04 Å, order 0.63; summed over that group's 5 donor atoms, 1.40", "Si–Si 2.90 Å, order 0.14"], "forming": ["Co–Si 2.23 Å, order 0.79", "Si–C 2.54 Å, order 0.21"], "other_bonds_between_the_two": ["Co–Si 2.21 Å, order 0.73"], "charge_on_the_first_reactants_atoms_e": 0.14, "spin_on_them": 1.07}]}, {"whole_spin": "quartet", "tries": 608, "path": "The lowest found. A lower one may exist.", "stages": [{"saddle_between": "the reactants' complex and the products' complex, by descents in DFT", "imaginary_mode_cm-1": "109i", "enthalpy_over_the_free_reactants_at_298_K_kJ_mol": {"signs": "agree"}, "of_which_zero_point_kJ_mol": 10.4, "entropy_at_298_K_J_mol_K": -206.2, "parting": ["Co–C 2.24 Å, order 0.39; summed over that group's 5 donor atoms, 0.99", "Si–Si 2.92 Å, order 0.30"], "forming": ["Co–Si 2.43 Å, order 0.68", "Si–C 2.07 Å, order 0.67"], "other_bonds_between_the_two": ["Co–Si 2.67 Å, order 0.31"], "charge_on_the_first_reactants_atoms_e": 0.21, "spin_on_them": 2.89, "structure_Å": "Co 0.00 0.00 0.00; C 0.19 1.77 -2.06; H 0.33 2.83 -2.33; C -1.07 1.38 -1.40; H -1.63 2.02 -0.73; C -1.40 0.11 -1.85; H -2.29 -0.45 -1.56; C -0.45 -0.28 -2.88; H -0.48 -1.23 -3.42; C 0.45 0.73 -3.06; H 1.28 0.74 -3.75; C -1.25 -1.28 1.36; H -1.84 -2.11 0.98; C 0.11 -1.35 1.78; H 0.74 -2.24 1.76; C 0.50 -0.05 2.21; H 1.49 0.23 2.57; C -0.61 0.82 2.05; H -0.62 1.89 2.28; C -1.70 0.06 1.55; H -2.69 0.44 1.30; O 2.99 -0.76 -2.17; H 3.15 0.17 -2.39; Si 2.07 -0.98 -0.81; O 1.47 -2.52 -1.04; H 1.62 -2.85 -1.94; O 3.10 -1.05 0.51; H 3.86 -1.64 0.40; Si 1.73 1.92 -0.69; O 2.85 2.09 -1.93; H 3.71 2.34 -1.57; O 1.04 3.32 -0.14; H 1.45 3.62 0.68; O 2.72 1.68 0.64; H 3.06 0.79 0.79"}]}], "rates": {"whole_spin": "doublet", "°C": [100, 200, 300, 400], "log10_rate_constant_cm3_per_molecule_and_s": {"ωB97M-V": [-32.1, -28.8, -26.6, -25.0], "PW6B95-D3(BJ)": [-31.7, -28.5, -26.4, -24.9], "PBE0-D3(BJ)": [-31.6, -28.4, -26.3, -24.8], "r²SCAN-D4": [-30.9, -27.8, -25.8, -24.4], "range": [1.2, 1.0, 0.8, 0.6]}, "ωB97M-V_log10_chance_per_collision": [-22.4, -19.2, -17.1, -15.5], "ωB97M-V_limited_at_300_°C_by": "a saddle", "ωB97M-V_tunnelling_factor_at_the_highest_saddle": [1.0, 1.0, 1.0, 1.0]}, "doubts": ["Some of these results are doubtful; see the notes after them."], "notes_on_the_results": {"doubts": ["The highest saddle is also held by another of the model's groups (Co–O 2.20 Å, order 0.29). Unless that is a neighbouring group of the site itself, a surface may not offer it, so the saddle may lie too low.", "Co(Si(OH)3)Cp is lower as a doublet in r²SCAN-D4 (10 kJ/mol), but every method's values are for the quartet.", "The rate is the doublet path's, which the products in their lowest spins can reach only by a change of spin. That crossing wasn't calculated, and can make it far slower, unless they can first form in that spin at little cost."]}, "run_times": ["search over shapes, conformers and spins, with the learned potential OrbMol-v2, 4 runs (14 to 21 atoms): 56 to 168 s each on 4 vCPUs (AMD EPYC, Intel Xeon).", "ωB97X-D3(BJ) relaxations and vibrations, and single points in four functionals, in PySCF, 3 runs (14 to 21 atoms): 511 to 5,357 s each on 8 vCPUs (AMD EPYC).", "ωB97X-D3(BJ) relaxations and vibrations, and single points in four functionals, in PySCF (18 atoms): 7,309 s on 16 vCPUs (AMD EPYC).", "search for a reaction's path, with the learned potential OrbMol-v2, 4 runs (35 atoms): 6,344 to 7,380 s each on 16 vCPUs (AMD EPYC, Intel Xeon).", "ωB97X-D3(BJ) saddle search and vibrations, and single points in four functionals, in PySCF, 3 runs (35 atoms): 15,018 to 38,083 s each on 32 vCPUs (AMD EPYC, Intel Xeon).", "ωB97X-D3(BJ) relaxation of a complex, its vibrations, and single points in four functionals, in PySCF, 2 runs (35 atoms): 14,846 to 20,033 s each on 32 vCPUs (AMD EPYC)."]}